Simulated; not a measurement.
{"formula": "Y3TiBi5", "space_group": "P6_3/mcm", "property": "plasma frequency and Fermi velocity", "method": {"name": "r²SCAN+rVV10", "program": "The DFT code and BoltzTraP2 26.3.1", "known_error": "In our tests on 28 metals, its plasma frequencies missed the measured ones by 13% in the median and were mostly too high, most of all in the magnets Fe and FeSn, at 1.7 and 2.6 times the measured."}, "notes": ["BoltzTraP2 interpolated the bands from 660 irreducible k-points. The sums over the Fermi surface are at 300 K, without spin–orbit coupling. The plasma frequency is Drude's, unscreened. All electrons are taken to have one mean free path λ, which isn't calculated. Correlations that make electrons heavier are left out."], "structure": {"cell": {"a": 9.425, "c": 6.324}, "sites": [["Y", "6g", 0.3811, 0, 0.25], ["Ti", "2b", 0, 0, 0], ["Bi", "4d", "1/3", "2/3", 0], ["Bi", "6g", 0.7406, 0, 0.25]], "relaxed_in": "r²SCAN+rVV10", "starting_structure": "a guess, made by putting other elements into another crystal's structure, and relaxing or resizing it with learned potentials"}, "values": {"plasma_frequency_eV": 3.05, "rms_fermi_velocity_1e5_m_per_s": 5.23, "resistivity_times_mean_free_path_1e-16_ohm_m2": 32.8, "lowest_plasma_frequency_eV": 1.88, "highest_plasma_frequency_eV": 4.56, "resistivity_times_mean_free_path_along_best_axis_1e-16_ohm_m2": 17.8, "resistivity_times_mean_free_path_along_worst_axis_1e-16_ohm_m2": 56.7}, "ground_state": {"method": "r²SCAN+rVV10", "program": "dft", "energy_above_hull_meV_per_atom": 72, "magnetic_order": "none"}, "notes_on_the_results": {"notes": ["The plasma frequency is 1.88 eV in the ab plane and 4.56 along c, with a root mean square of 3.05. On their own k-mesh, these sums have 0.35 states per eV and atom at the Fermi level.", "The resistivity times λ is 56.7 × 10⁻¹⁶ Ω m² in the ab plane and 17.8 along c, with a harmonic mean of 32.8."]}, "run_times": {"this_property": ["r²SCAN+rVV10 single point with band energies, 9 runs (18 atoms, 175 k-points): from 14 s (bands at 25 k-points) to 2.1 min (bands at 660 k-points) on 16 vCPUs (Intel Xeon), summing to 10 min.", "BoltzTraP2, band interpolation and Boltzmann transport, 5 runs (18 atoms): from 3 s (6 bands, 112 irreducible k-points) to 8 s (7 bands, 660 irreducible k-points) on 4 vCPUs (AMD EPYC), summing to 25 s.", "Together these used 2.8 vCPU-hours."]}}